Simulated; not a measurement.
{"series": "Adsorption of NHx on hydroxylated monoclinic ZrO₂(-111), with 2.3 terminal OH, 2.3 bridging OH and 2.3 H₂O per nm²", "what_changes": "the number of H", "about": "These values are gathered from the members' own records, and the series may have further members that aren't given here. A pair of members is compared in the methods that have both. The methods disagree on it if two put it in opposite orders, each by more than any stated margin, and it's otherwise too close to tell if one is within that margin. Signs are counted likewise. A percentage is null where the mean size is within the margin. Agreement between methods doesn't show that they're right.", "quantities": [{"quantity": "adsorption energy, in eV", "methods_and_checks": ["Plane-wave PAW DFT, with one adsorbate in a periodic slab's cell. A learned potential proposed the poses, r²SCAN+rVV10 relaxed the best, and the other functionals took its lowest structure, which they relaxed again on metals and left as it was elsewhere, so another form may be lower in them. Each value is for the lowest structure found in which the adsorbate stays whole, counted from the clean slab and the free adsorbate, and is negative for binding. A member that reacted in every start, or in effect in its lowest structure, is missing. Reactions weren't searched for and no barrier was calculated, so a member with no remark on a lower product may be only metastable too. Members can also differ in their cell, as each one's coverage shows, and unlike surfaces in their slab's thickness and in how fully they're ended."], "members": [{"member": "N", "note": "0.8 per nm²; N bonded to the surface's Zr at 2.15 Å, hydrogen-bonded, with 1 Zr–O and 1 O–H bonds of the slab opened, reaching below the outermost atoms; the search also met a lower product of a reaction, at -1.92 eV in r²SCAN+rVV10; its class is unchecked against measurements", "r²SCAN+rVV10": -1.52, "rev-vdW-DF2": -1.9, "RPBE-D3": -1.76, "HSE06-D3": -1.58, "ωB97M-V": -1.34}, {"member": "NH2", "note": "0.8 per nm²; N bonded to the surface's Zr at 2.34 Å; its class is unchecked against measurements", "r²SCAN+rVV10": -1.08, "rev-vdW-DF2": -1.07, "RPBE-D3": -0.94, "HSE06-D3": -1.01, "ωB97M-V": -1.0}, {"member": "NH3", "note": "0.8 per nm²; N bonded to the surface's Zr at 2.40 Å; its class is unchecked against measurements", "r²SCAN+rVV10": -1.16, "rev-vdW-DF2": -1.03, "RPBE-D3": -1.0, "HSE06-D3": -1.14, "ωB97M-V": -1.16}], "agreement": {"margin": 0.05, "all methods": {"on_each_member's_sign": {"agree": 3, "disagree": 0}, "on_each_pair's_order": {"agree": 2, "disagree": 0, "too_close_to_tell": 1}}, "rev-vdW-DF2 against r²SCAN+rVV10": {"on_each_member's_sign": {"agree": 3, "disagree": 0}, "on_each_pair's_order": {"agree": 2, "disagree": 0, "too_close_to_tell": 1}, "mean_difference": -0.08, "mean_absolute_difference_as_percent_of_the_mean_size": 13.8, "mean_absolute_difference_in_changes_between_members_as_percent_of_their_mean_size": 115.9}, "RPBE-D3 against r²SCAN+rVV10": {"on_each_member's_sign": {"agree": 3, "disagree": 0}, "on_each_pair's_order": {"agree": 3, "disagree": 0}, "mean_difference": 0.02, "mean_absolute_difference_as_percent_of_the_mean_size": 14.4, "mean_absolute_difference_in_changes_between_members_as_percent_of_their_mean_size": 90.9}, "HSE06-D3 against r²SCAN+rVV10": {"on_each_member's_sign": {"agree": 3, "disagree": 0}, "on_each_pair's_order": {"agree": 3, "disagree": 0}, "mean_difference": 0.01, "mean_absolute_difference_as_percent_of_the_mean_size": 4.0, "mean_absolute_difference_in_changes_between_members_as_percent_of_their_mean_size": 29.5}, "ωB97M-V against r²SCAN+rVV10": {"on_each_member's_sign": {"agree": 3, "disagree": 0}, "on_each_pair's_order": {"agree": 3, "disagree": 0}, "mean_difference": 0.0867, "mean_absolute_difference_as_percent_of_the_mean_size": 6.9, "mean_absolute_difference_in_changes_between_members_as_percent_of_their_mean_size": 40.9}}}]}